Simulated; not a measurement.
{"series": "Adsorption of the disubstituted silanes, SiH2X2, on fluorinated wurtzite ZnO(10-10), with 11.9 F per nm²", "what_changes": "the group X", "about": "These values are gathered from the members' own records, and the series may have further members that aren't given here. A pair of members is compared in the methods that have both. The methods disagree on it if two put it in opposite orders, each by more than any stated margin, and it's otherwise too close to tell if one is within that margin. Signs are counted likewise. A percentage is null where the mean size is within the margin. Agreement between methods doesn't show that they're right.", "quantities": [{"quantity": "adsorption energy, in eV", "methods_and_checks": ["Plane-wave PAW DFT, with one adsorbate in a periodic slab's cell. A learned potential proposed the poses, r²SCAN+rVV10 relaxed the best, and the other functionals took its lowest structure, which they relaxed again on metals and left as it was elsewhere, so another form may be lower in them. Each value is for the lowest structure found in which the adsorbate stays whole, counted from the clean slab and the free adsorbate, and is negative for binding. A member that reacted in every start, or in effect in its lowest structure, is missing. Reactions weren't searched for and no barrier was calculated, so a member with no remark on a lower product may be only metastable too. Members can also differ in their cell, as each one's coverage shows, and unlike surfaces in their slab's thickness and in how fully they're ended."], "members": [{"member": "SiH2Cl2", "note": "0.7 per nm²; no bond to the surface; counted from a metastable form of the clean slab; the search also met a lower product of a reaction, at -1.51 eV in r²SCAN+rVV10; its class is unchecked against measurements", "r²SCAN+rVV10": -0.55, "rev-vdW-DF2": -0.38, "RPBE-D3": -0.33, "HSE06-D3": -0.53, "ωB97M-V": -0.54}, {"member": "SiH2I2", "note": "0.7 per nm²; no bond to the surface; counted from a metastable form of the clean slab; the search also met a lower product of a reaction, at -2.00 eV in r²SCAN+rVV10; its class is unchecked against measurements", "r²SCAN+rVV10": -0.68, "rev-vdW-DF2": -0.51, "RPBE-D3": -0.5, "HSE06-D3": -0.78, "ωB97M-V": -0.69}, {"member": "SiH2(NEt2)2", "note": "0.5 per nm²; N bonded to the surface's Zn at 2.03 Å, with 1 Zn–O bond of the slab opened; counted from a metastable form of the clean slab; its class is unchecked against measurements; its own record has a doubt", "r²SCAN+rVV10": -1.69, "rev-vdW-DF2": -1.45, "RPBE-D3": -1.57, "HSE06-D3": -1.56, "ωB97M-V": -1.68}, {"member": "SiH2(NHtBu)2", "note": "0.5 per nm²; N bonded to the surface's Zn at 2.00 Å, hydrogen-bonded, with 1 Zn–F bond of the slab opened; counted from a metastable form of the clean slab; its class is unchecked against measurements", "r²SCAN+rVV10": -1.78, "rev-vdW-DF2": -1.35, "RPBE-D3": -1.41, "HSE06-D3": -1.6, "ωB97M-V": -1.68}], "agreement": {"margin": 0.05, "all methods": {"on_each_member's_sign": {"agree": 4, "disagree": 0}, "on_each_pair's_order": {"agree": 5, "disagree": 1}}, "rev-vdW-DF2 against r²SCAN+rVV10": {"on_each_member's_sign": {"agree": 4, "disagree": 0}, "on_each_pair's_order": {"agree": 5, "disagree": 1}, "mean_difference": 0.253, "mean_absolute_difference_as_percent_of_the_mean_size": 21.5, "mean_absolute_difference_in_changes_between_members_as_percent_of_their_mean_size": 18.1}, "RPBE-D3 against r²SCAN+rVV10": {"on_each_member's_sign": {"agree": 4, "disagree": 0}, "on_each_pair's_order": {"agree": 5, "disagree": 1}, "mean_difference": 0.223, "mean_absolute_difference_as_percent_of_the_mean_size": 18.9, "mean_absolute_difference_in_changes_between_members_as_percent_of_their_mean_size": 16.8}, "HSE06-D3 against r²SCAN+rVV10": {"on_each_member's_sign": {"agree": 4, "disagree": 0}, "on_each_pair's_order": {"agree": 5, "disagree": 0, "too_close_to_tell": 1}, "mean_difference": 0.0575, "mean_absolute_difference_as_percent_of_the_mean_size": 9.1, "mean_absolute_difference_in_changes_between_members_as_percent_of_their_mean_size": 20.2}, "ωB97M-V against r²SCAN+rVV10": {"on_each_member's_sign": {"agree": 4, "disagree": 0}, "on_each_pair's_order": {"agree": 5, "disagree": 0, "too_close_to_tell": 1}, "mean_difference": 0.0275, "mean_absolute_difference_as_percent_of_the_mean_size": 2.8, "mean_absolute_difference_in_changes_between_members_as_percent_of_their_mean_size": 7.0}}}]}